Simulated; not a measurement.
{"material": "amorphous Si₆₅La₂₁Sc₁₄ oxide", "family": "silicate, aluminate and oxynitride glasses", "design": {"Al": 0, "Mg": 0, "Sr": 0, "La": 21, "Y": 0, "Sc": 14, "Ta": 0, "Ti": 0, "nitrogen": 0}, "nominal_atomic_percent": {"Si": 23.01, "La": 7.43, "Sc": 4.96, "O": 64.6}, "method": "One small cell of this glass, which a learned potential quenched from the melt. r²SCAN in the DFT code relaxed the atoms without spin, in a cell whose volume the potential had set, and HSE06 was run on the result. A gap lies between a cell's highest filled and lowest empty levels at Γ, so tail and defect states count. The formation energy is from the elements' crystals and O₂ and N₂ molecules, with no correction. The quench is many orders of magnitude faster than any real melt's, and the glass has no hydrogen or pores, so a deposited film may be denser or lighter. This composition may crystallise or unmix when it is really melted.", "check_against_measurements": "None of these values has been checked against measurements.", "atoms_in_the_cell": {"La": 6, "O": 53, "Sc": 4, "Si": 19}, "shows_crystalline_order": false, "formation_energy_ev_per_atom": -3.187, "r2scan_gap_ev": 4.617, "hse06_gap_ev": 6.048, "relaxation": {"converged": true, "steps": 7, "energy_change_ev": -0.127, "largest_force_left_ev_per_angstrom": 0.029}, "structure_from_the_learned_potential": {"cubic_cell_side_angstrom": 10.586, "positions_angstrom": {"La": [[9.563, 8.163, 6.537], [9.75, 0.898, 4.069], [0.174, 2.605, 0.76], [9.281, 7.388, 2.415], [4.484, 2.481, 10.064], [6.404, 5.971, 0.479]], "O": [[7.506, 0.63, 3.236], [4.301, 1.779, 4.118], [8.874, 8.602, 8.588], [1.633, 9.849, 7.819], [4.663, 2.689, 1.85], [0.504, 6.507, 7.613], [5.432, 9.405, 7.447], [4.241, 4.46, 3.694], [6.059, 4.901, 6.886], [2.987, 2.497, 6.284], [1.646, 8.222, 5.785], [4.853, 4.698, 9.291], [5.175, 9.734, 3.462], [4.618, 0.158, 0.788], [8.815, 2.339, 9.56], [4.204, 7.145, 3.679], [0.425, 0.617, 2.016], [3.134, 5.731, 1.676], [8.435, 3.901, 7.333], [6.5, 9.082, 9.785], [9.745, 5.534, 3.959], [1.654, 4.333, 7.501], [1.725, 5.835, 9.885], [5.285, 1.189, 6.429], [3.767, 6.151, 7.174], [0.651, 4.87, 1.611], [10.477, 8.778, 1.057], [0.331, 10.435, 5.692], [3.943, 8.786, 9.586], [6.69, 1.729, 0.425], [0.526, 3.008, 5.445], [8.491, 10.446, 10.431], [0.915, 1.84, 7.905], [7.69, 4.744, 9.768], [10.262, 4.359, 9.231], [9.069, 8.98, 4.125], [4.684, 8.146, 1.348], [2.069, 5.725, 4.258], [9.496, 3.176, 3.045], [8.107, 7.63, 0.402], [8.156, 6.405, 6.288], [3.03, 10.534, 5.61], [7.654, 4.174, 4.846], [2.315, 3.498, 0.203], [7.498, 10.268, 6.117], [0.868, 0.381, 10.127], [3.18, 1.073, 8.968], [6.735, 7.788, 3.037], [6.857, 0.938, 8.471], [2.379, 9.461, 1.084], [7.787, 5.163, 2.259], [5.711, 6.976, 8.648], [2.155, 2.96, 3.0]], "Sc": [[0.719, 4.202, 3.749], [5.778, 0.974, 2.231], [7.166, 9.548, 4.221], [2.11, 6.372, 6.262]], "Si": [[1.686, 0.611, 8.705], [3.89, 1.313, 5.634], [3.881, 9.354, 0.536], [6.329, 0.158, 7.123], [8.128, 8.89, 9.96], [8.547, 4.481, 3.508], [1.705, 9.773, 6.175], [8.706, 3.883, 8.917], [0.857, 5.299, 8.605], [5.174, 8.21, 2.909], [7.59, 4.916, 6.322], [5.051, 5.606, 7.952], [2.0, 5.02, 0.701], [3.402, 5.796, 3.313], [7.677, 1.164, 9.888], [3.754, 2.992, 3.141], [1.461, 2.866, 6.747], [0.86, 10.024, 0.947], [5.349, 8.558, 8.809]]}}, "structure_relaxed_by_dft": {"cubic_cell_side_angstrom": 10.586, "positions_angstrom": {"La": [[9.544, 8.197, 6.566], [9.715, 0.855, 4.055], [0.128, 2.622, 0.766], [9.266, 7.396, 2.436], [4.438, 2.462, 10.046], [6.421, 5.918, 0.49]], "O": [[7.471, 0.596, 3.235], [4.309, 1.809, 4.15], [8.824, 8.628, 8.598], [1.575, 9.838, 7.797], [4.664, 2.68, 1.849], [0.532, 6.493, 7.597], [5.464, 9.397, 7.44], [4.305, 4.485, 3.671], [6.087, 4.913, 6.907], [3.021, 2.498, 6.349], [1.689, 8.223, 5.769], [4.83, 4.694, 9.28], [5.17, 9.737, 3.406], [4.619, 0.139, 0.761], [8.819, 2.33, 9.543], [4.195, 7.157, 3.649], [0.425, 0.627, 1.999], [3.107, 5.704, 1.685], [8.471, 3.916, 7.31], [6.468, 9.118, 9.808], [9.745, 5.532, 3.945], [1.713, 4.323, 7.591], [1.709, 5.845, 9.915], [5.328, 1.188, 6.427], [3.797, 6.162, 7.152], [0.614, 4.873, 1.611], [10.465, 8.785, 1.076], [0.38, 10.44, 5.615], [3.931, 8.776, 9.546], [6.689, 1.75, 0.418], [0.578, 3.099, 5.495], [8.469, 10.449, 10.452], [0.915, 1.83, 7.892], [7.665, 4.693, 9.751], [10.243, 4.391, 9.244], [9.042, 8.991, 4.138], [4.675, 8.129, 1.311], [2.092, 5.708, 4.274], [9.498, 3.155, 3.06], [8.074, 7.627, 0.412], [8.184, 6.411, 6.262], [3.077, 10.542, 5.654], [7.655, 4.171, 4.837], [2.275, 3.487, 0.205], [7.531, 10.259, 6.127], [0.805, 0.378, 10.106], [3.149, 1.01, 8.994], [6.72, 7.785, 3.026], [6.86, 0.934, 8.476], [2.364, 9.469, 1.034], [7.78, 5.129, 2.256], [5.739, 6.978, 8.65], [2.184, 3.021, 3.026]], "Sc": [[0.722, 4.209, 3.775], [5.765, 0.943, 2.203], [7.129, 9.533, 4.234], [2.14, 6.396, 6.268]], "Si": [[1.652, 0.593, 8.702], [3.916, 1.334, 5.668], [3.875, 9.337, 0.493], [6.359, 0.147, 7.127], [8.092, 8.893, 9.976], [8.555, 4.476, 3.506], [1.734, 9.781, 6.162], [8.71, 3.875, 8.899], [0.868, 5.306, 8.627], [5.168, 8.212, 2.866], [7.604, 4.928, 6.309], [5.067, 5.61, 7.963], [1.969, 5.009, 0.718], [3.412, 5.79, 3.313], [7.671, 1.162, 9.887], [3.781, 3.014, 3.157], [1.497, 2.891, 6.795], [0.839, 10.027, 0.929], [5.355, 8.552, 8.805]]}}, "run_times": ["a learned potential's quench at 7 K/ps in LAMMPS, 4 melts to a run, 4 runs (401 atoms): 2,743 to 3,949 s each on 4 vCPUs (AMD EPYC, Intel Xeon).", "a learned potential's quench of 6 small cells in LAMMPS (79 atoms): 244 s on 4 vCPUs (AMD EPYC).", "r²SCAN relaxation, 6 runs (79 to 82 atoms): 27 to 97 s each on 16 vCPUs (AMD EPYC, Intel Xeon).", "r²SCAN single point, 6 runs (79 to 82 atoms): 5 to 14 s each on 16 vCPUs (AMD EPYC, Intel Xeon).", "HSE06 single point, 6 runs (79 to 82 atoms): 14 to 37 s each on 16 vCPUs (AMD EPYC, Intel Xeon)."]}